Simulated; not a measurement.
{"material": "F-43m BeS(110) on Pn-3m Cu₂O(110)", "family": "junctions of semiconductors and insulators", "design": {"substrate": "Cu2O", "film": "BeS", "fit": 1}, "method": "One abrupt interface between two stoichiometric slabs in vacuum, at 0 K, with the film strained to the substrate. Indices are on the axes of each space group's standard setting. Each crystal was relaxed beforehand in r²SCAN+rVV10 in VASP. The learned potential PET-MAD ranked its faces and endings, and with D3 chose the arrangement, and but for magnetic metals and some other magnets set the film's thinning and inner displacements and each slab's far face, which DFT holds as they are. r²SCAN+rVV10 in our DFT code (PAW, 480 eV, dipole correction) relaxed up to 6 Å on each side of the interface, and the same atoms of each slab alone, for up to three pairs of endings. The values are those of the pair with the highest work of separation less the cost of its two cuts, which is the potential's less what the bare slabs gain in DFT. Band edges are those of the unstrained bulk crystals in HSE06, plus any spin–orbit shift from r²SCAN in VASP, lined up by the atoms' potentials in each slab's middle, and followed to the interface along any field there.", "check_against_measurements": {"summary": "The valence offsets were compared with published measurements on 103 pairs, whatever face was measured, and the conduction offsets on 40, many of them derived from measured gaps. They were 0.91 and 0.93 eV off (root mean square). Half of the valence offsets were within 0.38 eV, but 19 missed by over 1 eV, and the worst by 3.9 eV. Sorted afterwards, those with a face that is said to be made neutral by a partly filled plane, or with a warning of a field, did no better than predicting no change, and those with a gap of over 6 eV were about 1.2 eV off. The work and the dipole are unchecked. About a fifth of the library was added after this comparison: most of its magnets, ordered alloys and semimetals, every crystal of over 24 atoms, and those with Pr, Nd or a noble gas.", "properties": {"valence offset": {"bar": "missed, with a mean error in a change of 0.92 eV, against a bar of 0.35 and 1.76 for predicting no change", "least_change_taken_as_resolved": "0.95 eV"}, "conduction offset": {"bar": "missed, with a mean error in a change of 0.70 eV, against a bar of 0.35 and 1.42 for predicting no change", "least_change_taken_as_resolved": "0.95 eV"}}}, "known_limit": "Our DFT code often warns that a k-mesh, which is shifted off Γ, lacks the crystal's symmetry. For 107 bulk crystals with that warning, the HSE06 gaps were within 0.1 eV of VASP's. Its effect on the slabs is untested.", "warnings": ["Nothing tests how far the two crystals would react in time, or whether this interface could be grown. Other faces, endings or oxygen contents can give very different values."], "caution": "Some of these results are doubtful; see the notes after them.", "substrate": {"formula": "Cu2O", "space_group": "Pn-3m", "lattice_lengths_A": [4.24, 4.24, 4.24], "face": "(110)", "cells_in_the_ending": 1, "outer_planes_before_relaxing": "Cu, Cu₂O₂ at 1.5 Å, Cu₂ at 3.0 Å (the cut goes through a plane of Cu₂, and leaves it partly filled, with Cu)", "on_the_relaxed_bare_face": "each element's outermost atom lies at a depth of 0.0 Å for Cu and 0.2 Å for O", "hse06_gap_eV": 1.95, "r2scan_rvv10_gap_without_spin_orbit_coupling_eV": 0.79, "spin_orbit_coupling_included": true, "bare_ionisation_energy_eV": 5.39, "bare_electron_affinity_eV": 3.44}, "film": {"formula": "BeS", "space_group": "F-43m", "lattice_lengths_A": [4.865, 4.865, 4.865], "face": "(110)", "cells_in_the_ending": 1, "outer_planes_before_relaxing": "BeS, BeS at 1.7 Å", "on_the_relaxed_bare_face": "each element's outermost atom lies at a depth of 0.0 Å for S and 0.5 Å for Be", "note": "The lattice lengths are the unstrained crystal's, and the bare levels the strained film's.", "hse06_gap_eV": 4.08, "r2scan_rvv10_gap_without_spin_orbit_coupling_eV": 3.53, "spin_orbit_coupling_included": false, "bare_ionisation_energy_eV": 7.2, "bare_electron_affinity_eV": 3.13}, "fit": "3 cells of BeS(110) on 2 of Cu₂O(110), with [1-1-2] along [1-10], in 50.8 Å² and 162 atoms; the film is strained by +0.6% and +0.6% in the plane and −0.1% along its normal", "values": {"valence_offset_eV": -1.68, "conduction_offset_eV": 0.44, "work_of_separation_J_per_m2": 0.9, "shortest_distance_across_A": 1.58, "interface_dipole_eV": 0.13, "alignment": "straddling (type I), with the lower conduction edge in Cu₂O and the higher valence edge in Cu₂O"}, "standard_errors": {}, "definitions": {"valence_offset_eV": "The film's valence edge less the substrate's.", "conduction_offset_eV": "The film's conduction edge less the substrate's.", "work_of_separation_J_per_m2": "The energy to part the interface into two relaxed slabs, with the film still strained.", "shortest_distance_across_A": "The shortest distance between an atom of the substrate and one of the film.", "interface_dipole_eV": "How far joining raises the film's levels against the substrate's, from where a common vacuum level puts them."}, "search": ["the learned potential PET-MAD, with D3's dispersion, relaxed 32 placings, and has a work of separation of 1.04 J/m² for this one", "Cu₂O ends, before relaxing and in one cell of its face, in Cu, Cu₂O₂ at 1.5 Å, Cu₂ at 3.0 Å (the cut goes through a plane of Cu₂, and leaves it partly filled, with Cu)", "BeS ends, before relaxing and in one cell of its face, in BeS, BeS at 1.7 Å"], "other_endings": [], "bonding": "shortest distance across 1.58 Å (Be–O, the film's atom first); contacts within 1.17 times their covalent radii and 0.7 Å of both atoms' shortest: Be–O 2.0 per nm² at 1.58 Å, S–Cu 3.9 per nm² at 2.12–2.15 Å, Be–Cu 2.0 per nm² at 2.61 Å", "structure": {"cell_A": [[0.0, 5.996, 0.0], [-8.48, 0.0, 0.0], [0.0, 0.0, 56.0]], "symbols": "Cu Cu Cu O O Cu Cu Cu Cu O O Cu Cu Cu Cu O O Cu Cu Cu Cu O O Cu Cu Cu Cu O O Cu Cu Cu Cu O O Cu Cu Cu Cu O O Cu Cu Cu Cu O O Cu Cu Cu Cu O O Cu Cu Cu Cu O O Cu Cu Cu Cu O O Cu Cu Cu Cu O O Cu Cu Cu Cu O O Cu Cu Cu Cu O O Cu Cu Cu Cu O O Cu Cu Cu Cu O O Cu Be S Be S Be S Be S Be S Be S Be S Be S Be S Be S Be S Be S Be S Be S Be S Be S Be S Be S Be S Be S Be S Be S Be S Be S Be S Be S Be S Be S Be S Be S Be S Be S Be S", "substrate_atoms": 96, "positions_from_the_learned_potential_A": [[-2.42, 3.0, 7.4], [-0.88, 4.6, 8.21], [-0.88, 1.41, 8.21], [-4.19, 3.0, 8.05], [-1.99, 0.0, 8.08], [-3.1, 0.0, 9.53], [-3.32, 3.0, 9.71], [-1.0, 1.52, 11.07], [-1.0, 4.49, 11.06], [-4.19, 0.01, 11.03], [-2.09, 3.0, 11.09], [-3.18, 3.0, 12.55], [-3.18, 0.0, 12.55], [-1.06, 4.5, 14.05], [-1.06, 1.5, 14.05], [-4.24, 3.0, 14.05], [-2.12, 0.0, 14.05], [-3.18, 0.0, 15.55], [-3.18, 3.0, 15.55], [-1.06, 1.5, 17.05], [-1.06, 4.5, 17.05], [-4.24, 0.0, 17.05], [-2.12, 3.0, 17.05], [-3.18, 3.0, 18.54], [-3.18, 0.0, 18.54], [-1.06, 4.5, 20.04], [-1.06, 1.5, 20.04], [-4.24, 3.0, 20.04], [-2.12, 0.0, 20.04], [-3.18, 0.0, 21.54], [-3.18, 3.0, 21.54], [-1.06, 1.5, 23.04], [-1.06, 4.5, 23.04], [-4.24, 0.0, 23.04], [-2.12, 3.0, 23.04], [-3.18, 3.0, 24.54], [-3.18, 0.0, 24.54], [-1.11, 4.59, 25.93], [-1.14, 1.56, 25.94], [-4.03, 2.95, 26.21], [-2.2, 0.07, 26.07], [-3.36, 5.91, 27.5], [-3.22, 3.03, 27.92], [-1.17, 1.75, 28.73], [-1.3, 4.63, 28.76], [-4.45, 5.77, 29.0], [-2.13, 3.17, 29.54], [-2.94, 0.14, 30.02], [-6.66, 3.0, 7.4], [-5.12, 4.6, 8.21], [-5.12, 1.41, 8.21], [-8.43, 3.0, 8.05], [-6.23, 0.0, 8.08], [-7.34, 0.0, 9.53], [-7.56, 3.0, 9.71], [-5.24, 1.52, 11.07], [-5.24, 4.49, 11.06], [-8.43, 0.01, 11.03], [-6.33, 3.0, 11.09], [-7.42, 3.0, 12.55], [-7.42, 0.0, 12.55], [-5.3, 4.5, 14.05], [-5.3, 1.5, 14.05], [0.0, 3.0, 14.05], [-6.36, 0.0, 14.05], [-7.42, 0.0, 15.55], [-7.42, 3.0, 15.55], [-5.3, 1.5, 17.05], [-5.3, 4.5, 17.05], [0.0, 0.0, 17.05], [-6.36, 3.0, 17.05], [-7.42, 3.0, 18.54], [-7.42, 0.0, 18.54], [-5.3, 4.5, 20.04], [-5.3, 1.5, 20.04], [0.0, 3.0, 20.04], [-6.36, 0.0, 20.04], [-7.42, 0.0, 21.54], [-7.42, 3.0, 21.54], [-5.3, 1.5, 23.04], [-5.3, 4.5, 23.04], [0.0, 0.0, 23.04], [-6.36, 3.0, 23.04], [-7.42, 3.0, 24.54], [-7.42, 0.0, 24.54], [-5.13, 4.41, 26.02], [-5.11, 1.47, 26.04], [-0.1, 3.07, 25.93], [-6.14, 5.95, 25.85], [-7.45, 0.08, 27.11], [-7.55, 2.94, 27.45], [-5.54, 1.28, 28.86], [-5.46, 4.21, 28.84], [-0.31, 0.16, 28.34], [-6.57, 2.76, 28.93], [-7.53, 5.55, 29.58], [-5.28, 4.61, 48.12], [-4.41, 2.85, 48.6], [-5.08, 1.89, 46.86], [-4.37, 5.9, 46.81], [-5.08, 4.89, 45.08], [-4.38, 2.89, 45.11], [-5.08, 1.89, 43.4], [-4.37, 5.89, 43.39], [-5.08, 4.89, 41.68], [-4.37, 2.9, 41.68], [-5.08, 1.89, 39.96], [-4.37, 5.89, 39.96], [-5.08, 4.89, 38.24], [-4.37, 2.9, 38.24], [-5.08, 1.89, 36.52], [-4.37, 5.89, 36.52], [-5.08, 4.88, 34.85], [-4.36, 2.9, 34.81], [-5.06, 1.92, 33.1], [-4.33, 5.92, 33.15], [-5.12, 4.63, 31.81], [-4.44, 2.83, 31.35], [-8.11, 0.62, 48.12], [-7.23, 4.85, 48.6], [-7.91, 3.89, 46.86], [-7.2, 1.9, 46.81], [-7.91, 0.89, 45.08], [-7.2, 4.89, 45.11], [-7.91, 3.89, 43.4], [-7.2, 1.9, 43.39], [-7.91, 0.89, 41.68], [-7.2, 4.9, 41.68], [-7.91, 3.89, 39.96], [-7.2, 1.9, 39.96], [-7.91, 0.89, 38.24], [-7.2, 4.9, 38.24], [-7.91, 3.89, 36.52], [-7.2, 1.9, 36.52], [-7.91, 0.89, 34.85], [-7.21, 4.89, 34.81], [-8.0, 3.86, 33.16], [-7.19, 1.92, 33.13], [-8.01, 0.69, 31.77], [-7.11, 4.89, 31.53], [-2.45, 2.61, 48.12], [-1.58, 0.85, 48.6], [-2.25, 5.89, 46.86], [-1.54, 3.9, 46.81], [-2.26, 2.89, 45.08], [-1.55, 0.89, 45.11], [-2.25, 5.89, 43.4], [-1.54, 3.9, 43.39], [-2.25, 2.89, 41.68], [-1.54, 0.9, 41.68], [-2.25, 5.89, 39.96], [-1.54, 3.9, 39.96], [-2.25, 2.89, 38.24], [-1.54, 0.9, 38.24], [-2.25, 5.89, 36.52], [-1.54, 3.9, 36.52], [-2.25, 2.91, 34.78], [-1.53, 0.91, 34.83], [-2.23, 5.87, 33.16], [-1.59, 3.89, 32.98], [-2.37, 2.87, 31.09], [-1.54, 0.91, 31.47]], "relaxed_positions_A": [[-2.42, 3.0, 7.4], [-0.88, 4.6, 8.21], [-0.88, 1.41, 8.21], [-4.19, 3.0, 8.05], [-1.99, 0.0, 8.08], [-3.1, 0.0, 9.53], [-3.32, 3.0, 9.71], [-1.0, 1.52, 11.07], [-1.0, 4.49, 11.06], [-4.19, 0.01, 11.03], [-2.09, 3.0, 11.09], [-3.18, 3.0, 12.55], [-3.18, 0.0, 12.55], [-1.06, 4.5, 14.05], [-1.06, 1.5, 14.05], [-4.24, 3.0, 14.05], [-2.12, 0.0, 14.05], [-3.18, 0.0, 15.55], [-3.18, 3.0, 15.55], [-1.06, 1.5, 17.05], [-1.06, 4.5, 17.05], [-4.24, 0.0, 17.05], [-2.12, 3.0, 17.05], [-3.18, 3.0, 18.54], [-3.18, 0.0, 18.54], [-1.06, 4.5, 20.04], [-1.06, 1.5, 20.04], [-4.24, 3.0, 20.04], [-2.12, 0.0, 20.04], [-3.18, 0.0, 21.54], [-3.18, 3.0, 21.54], [-1.06, 1.5, 23.04], [-1.06, 4.5, 23.04], [-4.24, 0.0, 23.04], [-2.12, 3.0, 23.04], [-3.18, 3.0, 24.54], [-3.18, 0.0, 24.54], [-1.13, 4.58, 25.96], [-1.15, 1.55, 25.97], [-4.01, 2.94, 26.21], [-2.22, 0.06, 26.09], [-3.36, 5.91, 27.54], [-3.19, 3.02, 27.92], [-1.16, 1.74, 28.73], [-1.27, 4.6, 28.78], [-4.43, 5.75, 29.07], [-2.13, 3.15, 29.56], [-2.89, 0.1, 30.04], [-6.66, 3.0, 7.4], [-5.12, 4.6, 8.21], [-5.12, 1.41, 8.21], [-8.43, 3.0, 8.05], [-6.23, 0.0, 8.08], [-7.34, 0.0, 9.53], [-7.56, 3.0, 9.71], [-5.24, 1.52, 11.07], [-5.24, 4.49, 11.06], [-8.43, 0.01, 11.03], [-6.33, 3.0, 11.09], [-7.42, 3.0, 12.55], [-7.42, 0.0, 12.55], [-5.3, 4.5, 14.05], [-5.3, 1.5, 14.05], [0.0, 3.0, 14.05], [-6.36, 0.0, 14.05], [-7.42, 0.0, 15.55], [-7.42, 3.0, 15.55], [-5.3, 1.5, 17.05], [-5.3, 4.5, 17.05], [0.0, 0.0, 17.05], [-6.36, 3.0, 17.05], [-7.42, 3.0, 18.54], [-7.42, 0.0, 18.54], [-5.3, 4.5, 20.04], [-5.3, 1.5, 20.04], [0.0, 3.0, 20.04], [-6.36, 0.0, 20.04], [-7.42, 0.0, 21.54], [-7.42, 3.0, 21.54], [-5.3, 1.5, 23.04], [-5.3, 4.5, 23.04], [0.0, 0.0, 23.04], [-6.36, 3.0, 23.04], [-7.42, 3.0, 24.54], [-7.42, 0.0, 24.54], [-5.13, 4.4, 26.02], [-5.11, 1.48, 26.03], [-0.1, 3.07, 25.94], [-6.13, 5.94, 25.84], [-7.45, 0.06, 27.11], [-7.55, 2.94, 27.45], [-5.53, 1.24, 28.86], [-5.43, 4.2, 28.81], [-0.3, 0.13, 28.37], [-6.54, 2.75, 28.92], [-7.46, 5.49, 29.55], [-5.28, 4.63, 48.18], [-4.4, 2.87, 48.67], [-5.08, 1.91, 46.93], [-4.37, 5.91, 46.88], [-5.08, 4.9, 45.15], [-4.37, 2.91, 45.18], [-5.08, 1.91, 43.46], [-4.37, 5.91, 43.46], [-5.08, 4.91, 41.75], [-4.37, 2.91, 41.74], [-5.08, 1.91, 40.03], [-4.37, 5.91, 40.03], [-5.08, 4.91, 38.31], [-4.37, 2.91, 38.31], [-5.08, 1.91, 36.59], [-4.37, 5.91, 36.59], [-5.08, 4.9, 34.9], [-4.37, 2.91, 34.88], [-5.05, 1.94, 33.14], [-4.33, 5.94, 33.2], [-5.11, 4.69, 31.81], [-4.44, 2.86, 31.41], [-8.11, 0.63, 48.18], [-7.23, 4.87, 48.67], [-7.91, 3.91, 46.93], [-7.2, 1.91, 46.88], [-7.91, 0.91, 45.15], [-7.2, 4.9, 45.18], [-7.91, 3.91, 43.46], [-7.2, 1.91, 43.46], [-7.91, 0.91, 41.75], [-7.2, 4.91, 41.74], [-7.91, 3.91, 40.03], [-7.2, 1.91, 40.03], [-7.91, 0.91, 38.31], [-7.2, 4.91, 38.31], [-7.91, 3.91, 36.59], [-7.2, 1.91, 36.59], [-7.91, 0.9, 34.9], [-7.21, 4.9, 34.88], [-8.0, 3.88, 33.19], [-7.19, 1.93, 33.19], [-8.01, 0.72, 31.79], [-7.12, 4.91, 31.57], [-2.45, 2.63, 48.18], [-1.58, 0.87, 48.67], [-2.25, 5.9, 46.93], [-1.54, 3.91, 46.88], [-2.26, 2.9, 45.15], [-1.55, 0.91, 45.18], [-2.25, 5.91, 43.46], [-1.54, 3.91, 43.46], [-2.25, 2.91, 41.75], [-1.54, 0.91, 41.74], [-2.25, 5.91, 40.03], [-1.54, 3.91, 40.03], [-2.25, 2.91, 38.31], [-1.54, 0.91, 38.31], [-2.25, 5.91, 36.59], [-1.54, 3.91, 36.59], [-2.25, 2.92, 34.82], [-1.54, 0.92, 34.9], [-2.23, 5.88, 33.21], [-1.58, 3.89, 33.04], [-2.39, 2.87, 31.09], [-1.55, 0.91, 31.51]], "largest_force_eV_per_A": 0.016}, "notes_on_the_results": {"warnings": ["Cu₂O's bare levels, and so the dipole, are those of its partly filled plane, and may be far from a real surface's. So may the line-up, where the crystals hardly bond.", "Alone, the slab of Cu₂O has rearranged, moving an atom of Cu by 1.9 Å. Its bare levels are that slab's, and the work is measured against it."]}, "run_times": ["structure search with the learned potential PET-MAD and D3 (162 atoms): 322 s on 16 vCPUs (Intel Xeon).", "r²SCAN+rVV10 potentials and edges of a bulk crystal in our DFT code, 2 runs (2 to 6 atoms): 4 to 6 s each on 16 vCPUs (AMD EPYC).", "HSE06 band edges of a bulk crystal in our DFT code, 2 runs (2 to 6 atoms): 6 to 9 s each on 16 vCPUs (AMD EPYC).", "r²SCAN+rVV10 relaxation of a slab in our DFT code, 3 runs (66 to 162 atoms): 47 to 501 s each on 16 vCPUs (AMD EPYC, Intel Xeon).", "r²SCAN+rVV10 single point of a slab in our DFT code, 3 runs (66 to 162 atoms): 28 to 228 s each on 16 vCPUs (AMD EPYC)."]}